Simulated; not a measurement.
{"film": "amorphous InGaZnO₄", "defect": "one added F", "series": "Added F atoms in amorphous InGaZnO₄, from site to site", "method": "Plane-wave PAW DFT in our DFT code, at the one k-point (¼, ¼, ¼) and at the film's own fixed lattice. r²SCAN found the structures, with the middle of a smooth cutoff at 330 eV in the searches and then at 540 eV. HSE06, DD-PBE0 and HISS are single points at those structures, at 510 eV. DD-PBE0 has 1/ε∞ = 0.276 of exact exchange, by the film's calculated ε∞, and HISS is a double range-separated hybrid. An even number of electrons was relaxed without spin, and then tested for a lower magnetic state in r²SCAN, but not in the hybrids. \"HSE06, relaxed\" is no single point, but has each structure converged again in HSE06. At each charge DFT relaxed starting structures about the site. Where a first round of those gave a form of the wanted sort, with an even number of electrons, a learned potential proposed more. The lowest form of that sort was taken, which needn't be the lowest in the cell. Where hops were searched, it then settled, step by step, into any lower minimum that it reaches with its charge kept, either over less than 0.2 eV or, if that minimum is no hop away, by a way no higher than its lowest hop. The film wasn't annealed about it. Only the ion F⁻ was searched, between the film's atoms or in the place of an O that it pushes out. The first starts lay within about 3.5 Å of the chosen O, and were followed wherever they relaxed to. A hop moves the defect by over 1.5 Å, or changes which anions are bonded to each other. It keeps its charge all the way, and in r²SCAN has a barrier back of at least 0.15 eV. Ways on which the charge leaves for a band weren't aimed at, and don't count. A move of under 2.5 Å counts only if the ion both loses a metal and gains one. Changing places with an O was hardly searched. A hop may only cross the void that it's in, and leaving that can take several times as much, so the lowest doesn't show how mobile it is. A hop's barrier is r²SCAN's highest saddle over the start, with no zero-point energy or correction for images. Where it has several, those within 0.1 eV of that one were tested too, and some lower ones, as where its prefactor is large. Its rate adds the waiting time over any of them that lengthens the wait by a quarter or more in some method. An untested one may still be the slowest. A rate is along that one way, and counts no time in any minimum but the start. A hop's end may fall further. A single hop may be undone, so these aren't the activation energies of diffusion. Climbing-image nudged elastic bands (NEBs) ran towards the likeliest neighbouring minima. A saddle was sought at each hump, and any that converged was relaxed down both sides, until saddles, or NEBs with no hump, joined the two ends, or a few rounds had run. The lowest hops found are given, with each sort of end in turn. Rates are from harmonic transition-state theory with quantum modes and no thermal expansion, times Skodje and Truhlar's tunnelling factor for a parabolic barrier. A prefactor is one saddle's rate divided by exp(−barrier/kT), so it includes the zero-point energy, which the barrier leaves out. Every method's rate has r²SCAN's prefactor, in which any other mode within 15 cm⁻¹ of zero counts as 15. The modes are the whole cell's, at the lower cutoff. Structures and charges are r²SCAN's. A way that was still unjoined after a few rounds of NEBs was dropped, unless those put it under every joined hop, in which case more were run. In, Ga and Zn count as bonded to O, F or N within 2.65, 2.35 and 2.5 Å, and to Cl within 0.35 more. Two anions are bonded within 2.1 Å, or 2.3 with Cl. A metal's count of O leaves out an added O₂. Its bond to O is broken or made if it passes that length by 0.15 Å on both sides.", "film's_making": "The film is modelled by 8 cubic, periodic and stoichiometric cells of 168 atoms, with no surface and no hydrogen of their own. A learned potential cooled each from a melt, at 10 K/ps from 1,900 to 700 K, at no pressure. r²SCAN relaxed the cells to zero pressure, though a cube keeps a shear stress of about 1 GPa, and aged them: it put a vacancy (neutral, and +2) or a proton at each O, or a hydride beside each metal atom, relaxed, undid that and relaxed again, and kept any form that was over 0.04 eV lower with no O–O or metal–metal bond. A wider search can still find lower ones. A sputtered or ALD film isn't made so, and its structure may differ.", "known_errors": "At 14 sites of seven such defects in two compositions, r²SCAN's search was repeated with about twice the starts and paths. Two, of F and Cl in an O's place, found lower starts and hadn't ended. Of the others' 14 lowest barriers, eight stayed within 0.05 eV, and six fell, by 3 to 23%, so a lower hop is often missed. Converged again in cells four times as large, in r²SCAN at the lower cutoff, 13 barriers moved by 0.06 eV (root mean square; 4% of their mean), and one of them by about 20%. Another, which moves 26 atoms, didn't converge there. At the same structures, 94 r²SCAN barriers, none of them O₂'s, differed in VASP by 0.05 eV (root mean square; 4% of their mean), and the oxide ion's by 9%. Against the RPA at the same structures, 131 barriers of F, Cl, N₂ and the oxide ion differed by 8% in r²SCAN, 4% in HSE06, 5% in DD-PBE0 and 14% in HISS (root mean squares, over their mean of 1.3 eV). These defects' prefactors weren't tested, and nor was the harmonic approximation.", "lab_check": "We know of no measured barrier or rate that is surely this defect's, so these values are unchecked.", "cell": {"atoms": "In24 Ga24 Zn24 O96", "side_Å": 12.75, "film's_density_g/cm³": 5.84}, "site": "cell 6, site 132, an O that was chosen at random, apart from its cell's others", "charges": [{"charge": "−1", "start": {"it_is": "a fluoride ion", "its_anions": [{"atom": "F", "its_metals_(and_how_many_O_each_has)": "Ga at 2.04 Å (4 O), In at 2.28 Å (5 O), Zn at 2.38 Å (4 O), Zn at 2.47 Å (4 O)", "Bader_charge_e": -0.81}]}, "search": "21 relaxations at neighbouring places, 24 NEBs and 24 saddles, some of which may be the same", "hops": [{"hop": "F moves to another place", "its_move_Å": 2.67, "its_metals": {"kept": "InZn", "lost": "GaZn", "gained": "GaZn"}, "saddles_on_the_way": 2, "film's_change": {"furthest_move": "F by 2.67 Å", "move_over_0.5_Å": "1 F, 4 O, 1 In and 4 Zn", "bonds_broken": "4 In–O, 1 Ga–O and 3 Zn–O", "bonds_made": "1 In–O, 1 Ga–O and 4 Zn–O"}, "saddle": {"its_unstable_mode_moves_most": "O", "its_anions": [{"atom": "F", "its_metals_(and_how_many_O_each_has)": "Zn at 2.08 Å (4 O), In at 2.13 Å (4 O)", "Bader_charge_e": -0.8}], "moving_O's_metals": "Ga at 1.77 Å (4 O), Zn at 1.86 Å (4 O)", "atoms_within_3.5_Å_of_the_moving_O_xyz": "O 0.00 0.00 0.00; Ga 0.18 -1.41 1.05; Zn -1.05 0.88 -1.26; O -0.73 2.65 -0.10; Zn 2.46 -0.84 -0.91; O 1.91 -1.96 0.71; O -0.77 -0.75 -2.62; Ga 0.97 2.61 0.64; O 0.60 1.78 2.23; O -0.02 -0.90 2.80; O -1.34 -2.56 0.80; Zn -1.47 1.92 1.77; O 1.99 0.28 -2.41; F -3.02 0.20 -1.15; In -3.07 -1.22 0.43; O 2.56 2.34 -0.28", "imaginary_wavenumber_cm⁻¹": 120}, "end": {"it_is": "a fluoride ion", "its_anions": [{"atom": "F", "its_metals_(and_how_many_O_each_has)": "Zn at 2.04 Å (4 O), In at 2.11 Å (4 O), Zn at 2.22 Å (5 O), Ga at 2.23 Å (4 O)", "Bader_charge_e": -0.8}]}, "end_over_the_start_eV": {"r²SCAN": 0.52, "HSE06": 0.58, "DD-PBE0": 0.6, "HISS": 0.68, "HSE06, relaxed": 0.58}, "barrier_eV": {"r²SCAN": 1.08, "HSE06": 1.13, "DD-PBE0": 1.15, "HISS": 1.23, "HSE06, relaxed": 1.13}, "barrier's_range_across_methods": {"eV": 0.15, "percent_of_their_mean": 13}, "zero-point_change_eV": -0.04, "other_saddles_that_slow_it": [{"over_r²SCAN's_highest_eV": {"r²SCAN": -0.13, "HSE06": -0.11, "DD-PBE0": -0.1, "HISS": -0.06}, "imaginary_wavenumber_cm⁻¹": 81, "zero-point_change_eV": -0.04, "prefactor_THz": {"100 °C": 12.0, "250 °C": 10.0, "400 °C": 9.5}}], "rates": {"100 °C": {"prefactor_THz": 33.0, "log10_of_the_rate_per_second": {"r²SCAN": -1.1, "HSE06": -1.8, "DD-PBE0": -2.1, "HISS": -3.2, "HSE06, relaxed": -1.8}, "range_in_decades": 2.1}, "250 °C": {"prefactor_THz": 29.0, "log10_of_the_rate_per_second": {"r²SCAN": 3.0, "HSE06": 2.5, "DD-PBE0": 2.3, "HISS": 1.4, "HSE06, relaxed": 2.5}, "range_in_decades": 1.6}, "400 °C": {"prefactor_THz": 28.0, "log10_of_the_rate_per_second": {"r²SCAN": 5.2, "HSE06": 4.8, "DD-PBE0": 4.6, "HISS": 3.9, "HSE06, relaxed": 4.8}, "range_in_decades": 1.3}}, "notes": ["Its rates count the other saddle given too, while the barrier and the prefactor beside them are those of r²SCAN's highest alone. A height over it is from single points at both saddles, as the search left them, with spin tested only at a narrow gap. Relaxed HSE06 takes HSE06's."]}, {"hop": "F moves to another place", "its_move_Å": 3.7, "its_metals": {"kept": "none", "lost": "InGaZn2", "gained": "In3"}, "saddles_on_the_way": 1, "film's_change": {"furthest_move": "F by 3.70 Å", "move_over_0.5_Å": "1 F, 7 O, 1 In and 3 Zn", "bonds_broken": "4 In–O, 1 Ga–O and 1 Zn–O", "bonds_made": "1 In–O, 1 Ga–O and 2 Zn–O"}, "saddle": {"its_unstable_mode_moves_most": "F", "its_anions": [{"atom": "F", "its_metals_(and_how_many_O_each_has)": "Ga at 2.04 Å (4 O), In at 2.10 Å (5 O), Ga at 2.16 Å (4 O)", "Bader_charge_e": -0.81}], "atoms_within_3.5_Å_of_the_moving_F_xyz": "F 0.00 0.00 0.00; Ga 0.11 2.03 -0.03; In 2.04 -0.50 -0.01; Ga -1.87 -0.32 -1.02; O -1.55 1.50 -0.74; O -1.24 -1.97 -0.55; O 1.66 1.48 0.99; O 1.19 -1.25 1.85; O 1.52 -0.80 -2.03; In -0.79 -2.10 1.48; In 1.09 0.52 2.97; O -2.56 -0.97 1.79; O 0.82 2.83 -1.53; O -0.73 1.51 2.91; Zn 0.00 -0.79 -3.36; O -1.88 -0.47 -2.86", "imaginary_wavenumber_cm⁻¹": 58}, "end": {"it_is": "a fluoride ion", "its_anions": [{"atom": "F", "its_metals_(and_how_many_O_each_has)": "In at 2.23 Å (6 O), In at 2.34 Å (5 O), In at 2.45 Å (5 O)", "Bader_charge_e": -0.83}]}, "end_over_the_start_eV": {"r²SCAN": 1.0, "HSE06": 1.04, "DD-PBE0": 1.06, "HISS": 1.14, "HSE06, relaxed": 1.04}, "barrier_eV": {"r²SCAN": 1.26, "HSE06": 1.22, "DD-PBE0": 1.23, "HISS": 1.28, "HSE06, relaxed": 1.23}, "barrier's_range_across_methods": {"eV": 0.06, "percent_of_their_mean": 5}, "zero-point_change_eV": 0.03, "rates": {"100 °C": {"prefactor_THz": 0.19, "log10_of_the_rate_per_second": {"r²SCAN": -5.7, "HSE06": -5.2, "DD-PBE0": -5.3, "HISS": -6.0, "HSE06, relaxed": -5.4}, "range_in_decades": 0.8}, "250 °C": {"prefactor_THz": 0.2, "log10_of_the_rate_per_second": {"r²SCAN": -0.8, "HSE06": -0.5, "DD-PBE0": -0.5, "HISS": -1.0, "HSE06, relaxed": -0.6}, "range_in_decades": 0.6}, "400 °C": {"prefactor_THz": 0.21, "log10_of_the_rate_per_second": {"r²SCAN": 1.9, "HSE06": 2.2, "DD-PBE0": 2.1, "HISS": 1.8, "HSE06, relaxed": 2.1}, "range_in_decades": 0.4}}}], "barriers_of_the_other_hops_that_were_found,_in_r²SCAN_at_the_lower_cutoff_eV": [1.31, 1.46, 1.49, 2.1]}], "note_on_the_runs": "A run of rough relaxations has up to four, with the time of all and the steps of the longest.", "run_times": ["rough r²SCAN relaxations of a search, in our DFT code, 6 runs (169 atoms): 130 to 2,024 s each on 4 vCPUs (AMD EPYC, Intel Xeon).", "rough r²SCAN bands, with their saddles and descents, in our DFT code, 24 runs (169 atoms): 171 to 6,803 s each on 4 vCPUs (AMD EPYC, Intel Xeon).", "r²SCAN saddle search and single point, in our DFT code, 2 runs (169 atoms): 277 to 612 s each on 8 vCPUs (AMD EPYC, Intel Xeon).", "single points in HSE06, DD-PBE0, HISS, with the search for lower states, in our DFT code, 4 runs (169 atoms): 39 to 60 s each on one H100.", "HSE06 saddle search and single point, in our DFT code, 2 runs (169 atoms): 31 to 35 s each on one H100.", "r²SCAN relaxation and single point, in our DFT code, 2 runs (169 atoms): 117 to 231 s each on 8 vCPUs (AMD EPYC).", "HSE06 relaxation and single point, in our DFT code, 2 runs (169 atoms): 22 to 34 s each on one H100.", "the whole cell's rough r²SCAN force constants, by finite differences, in our DFT code, 4 runs (169 atoms): 219 to 244 s each on one H100.", "single points in r²SCAN, HSE06, DD-PBE0, HISS, with the search for lower states, in our DFT code, 2 runs (169 atoms): 45 to 47 s each on one H100."]}